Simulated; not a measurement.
{"material": "F-43m SiC(110) on Pnnm RuSb₂(110)", "family": "junctions of semiconductors and insulators", "design": {"substrate": "RuSb2", "film": "SiC", "fit": 1}, "method": "One abrupt interface between two stoichiometric slabs in vacuum, at 0 K, with the film strained to the substrate. Indices are on the axes of each space group's standard setting. Each crystal was relaxed beforehand in r²SCAN+rVV10 in VASP. The learned potential PET-MAD ranked its faces and endings, and with D3 chose the arrangement, and but for magnetic metals and some other magnets set the film's thinning and inner displacements and each slab's far face, which DFT holds as they are. r²SCAN+rVV10 in our DFT code (PAW, 480 eV, dipole correction) relaxed up to 6 Å on each side of the interface, and the same atoms of each slab alone, for up to three pairs of endings. The values are those of the pair with the highest work of separation less the cost of its two cuts, which is the potential's less what the bare slabs gain in DFT. Band edges are those of the unstrained bulk crystals in HSE06, plus any spin–orbit shift from r²SCAN in VASP, lined up by the atoms' potentials in each slab's middle, and followed to the interface along any field there.", "check_against_measurements": {"summary": "The valence offsets were compared with published measurements on 103 pairs, whatever face was measured, and the conduction offsets on 40, many of them derived from measured gaps. They were 0.91 and 0.93 eV off (root mean square). Half of the valence offsets were within 0.38 eV, but 19 missed by over 1 eV, and the worst by 3.9 eV. Sorted afterwards, those with a face that is said to be made neutral by a partly filled plane, or with a warning of a field, did no better than predicting no change, and those with a gap of over 6 eV were about 1.2 eV off. The work and the dipole are unchecked. About a fifth of the library was added after this comparison: most of its magnets, ordered alloys and semimetals, every crystal of over 24 atoms, and those with Pr, Nd or a noble gas.", "properties": {"valence offset": {"bar": "missed, with a mean error in a change of 0.92 eV, against a bar of 0.35 and 1.76 for predicting no change", "least_change_taken_as_resolved": "0.95 eV"}, "conduction offset": {"bar": "missed, with a mean error in a change of 0.70 eV, against a bar of 0.35 and 1.42 for predicting no change", "least_change_taken_as_resolved": "0.95 eV"}}}, "known_limit": "Our DFT code often warns that a k-mesh, which is shifted off Γ, lacks the crystal's symmetry. For 107 bulk crystals with that warning, the HSE06 gaps were within 0.1 eV of VASP's. Its effect on the slabs is untested.", "warnings": ["Nothing tests how far the two crystals would react in time, or whether this interface could be grown. Other faces, endings or oxygen contents can give very different values."], "caution": "Some of these results are doubtful; see the notes after them.", "substrate": {"formula": "RuSb2", "space_group": "Pnnm", "lattice_lengths_A": [5.96, 6.696, 3.201], "face": "(110)", "cells_in_the_ending": 1, "outer_planes_before_relaxing": "Sb, Sb at 1.3 Å, Ru₂ at 2.0 Å, Sb at 2.8 Å", "on_the_relaxed_bare_face": "each element's outermost atom lies at a depth of 0.0 Å for Sb and 1.6 Å for Ru", "hse06_gap_eV": 0.52, "r2scan_rvv10_gap_without_spin_orbit_coupling_eV": 0.17, "spin_orbit_coupling_included": true, "bare_ionisation_energy_eV": 4.92, "bare_electron_affinity_eV": 4.4}, "film": {"formula": "SiC", "space_group": "F-43m", "lattice_lengths_A": [4.35, 4.35, 4.35], "face": "(110)", "cells_in_the_ending": 1, "outer_planes_before_relaxing": "SiC, SiC at 1.5 Å", "on_the_relaxed_bare_face": "each element's outermost atom lies at a depth of 0.0 Å for C and 0.2 Å for Si", "note": "The lattice lengths are the unstrained crystal's, and the bare levels the strained film's.", "hse06_gap_eV": 2.22, "r2scan_rvv10_gap_without_spin_orbit_coupling_eV": 1.68, "spin_orbit_coupling_included": false, "bare_ionisation_energy_eV": 6.98, "bare_electron_affinity_eV": 4.75}, "fit": "2 cells of SiC(110) on 1 of RuSb₂(110), with [1-10] along [001], in 28.7 Å² and 78 atoms; the film is strained by +4.1% and +3.0% in the plane and −0.8% along its normal", "values": {"valence_offset_eV": -1.29, "conduction_offset_eV": 0.42, "work_of_separation_J_per_m2": 1.98, "shortest_distance_across_A": 2.23, "interface_dipole_eV": 0.77, "alignment": "straddling (type I), with the lower conduction edge in RuSb₂ and the higher valence edge in RuSb₂"}, "standard_errors": {}, "definitions": {"valence_offset_eV": "The film's valence edge less the substrate's.", "conduction_offset_eV": "The film's conduction edge less the substrate's.", "work_of_separation_J_per_m2": "The energy to part the interface into two relaxed slabs, with the film still strained.", "shortest_distance_across_A": "The shortest distance between an atom of the substrate and one of the film.", "interface_dipole_eV": "How far joining raises the film's levels against the substrate's, from where a common vacuum level puts them."}, "search": ["the learned potential PET-MAD, with D3's dispersion, relaxed 32 placings, and has a work of separation of 2.02 J/m² for this one", "RuSb₂ ends, before relaxing and in one cell of its face, in Sb, Sb at 1.3 Å, Ru₂ at 2.0 Å, Sb at 2.8 Å", "SiC ends, before relaxing and in one cell of its face, in SiC, SiC at 1.5 Å"], "other_endings": [], "bonding": "shortest distance across 2.23 Å (C–Sb, the film's atom first); contacts within 1.17 times their covalent radii and 0.7 Å of both atoms' shortest: C–Sb 7.0 per nm² at 2.23–2.26 Å, Si–Sb 3.5 per nm² at 2.50 Å, Si–Ru 3.5 per nm² at 2.61 Å", "structure": {"cell_A": [[3.201, 0.0, 0.0], [0.0, 8.964, 0.0], [0.0, 0.0, 53.76]], "symbols": "Sb Sb Ru Ru Sb Sb Sb Sb Ru Ru Sb Sb Sb Sb Ru Ru Sb Sb Sb Sb Ru Ru Sb Sb Sb Sb Ru Ru Sb Sb Si C Si C Si C Si C Si C Si C Si C Si C Si C Si C Si C Si C Si C Si C Si C Si C Si C Si C Si C Si C Si C Si C Si C Si C", "substrate_atoms": 30, "positions_from_the_learned_potential_A": [[0.0, 3.89, 7.27], [1.6, 8.89, 8.22], [0.0, 6.93, 8.99], [1.6, 2.45, 8.9], [1.6, 4.99, 9.8], [0.0, 1.89, 10.96], [0.0, 8.0, 11.36], [1.6, 4.89, 12.63], [0.0, 2.92, 13.42], [1.6, 7.4, 13.42], [1.6, 0.95, 14.2], [0.0, 6.85, 15.46], [0.0, 3.99, 15.82], [1.6, 0.93, 17.08], [0.0, 7.92, 17.87], [1.6, 3.44, 17.87], [1.6, 5.96, 18.65], [0.0, 2.89, 19.91], [0.0, 0.03, 20.27], [1.6, 5.93, 21.53], [0.0, 3.96, 22.32], [1.6, 8.44, 22.32], [1.6, 1.99, 23.1], [0.03, 7.95, 24.44], [3.13, 5.12, 24.62], [1.67, 1.87, 26.02], [0.17, 0.02, 27.09], [1.52, 4.46, 26.58], [1.75, 6.97, 27.69], [2.98, 3.65, 28.41], [2.03, 3.4, 46.3], [0.43, 4.19, 46.49], [0.43, 5.42, 45.09], [2.03, 2.0, 45.08], [2.03, 3.18, 43.5], [0.43, 4.29, 43.52], [0.43, 5.42, 41.99], [2.03, 2.04, 41.99], [2.03, 3.18, 40.47], [0.43, 4.28, 40.47], [0.43, 5.42, 38.94], [2.03, 2.04, 38.94], [2.03, 3.18, 37.41], [0.43, 4.28, 37.41], [0.43, 5.42, 35.89], [2.03, 2.04, 35.89], [2.02, 3.17, 34.37], [0.43, 4.28, 34.39], [0.43, 5.44, 32.9], [2.02, 2.0, 32.85], [2.04, 3.14, 31.37], [0.42, 4.24, 31.45], [0.31, 5.46, 30.07], [2.15, 2.09, 29.78], [2.03, 7.88, 46.3], [0.43, 8.68, 46.49], [0.43, 0.94, 45.09], [2.03, 6.49, 45.08], [2.03, 7.66, 43.5], [0.43, 8.77, 43.52], [0.43, 0.93, 41.99], [2.03, 6.52, 41.99], [2.03, 7.66, 40.47], [0.43, 8.77, 40.47], [0.43, 0.94, 38.94], [2.03, 6.53, 38.94], [2.03, 7.66, 37.41], [0.43, 8.77, 37.41], [0.43, 0.94, 35.89], [2.03, 6.53, 35.89], [2.03, 7.67, 34.36], [0.43, 8.77, 34.34], [0.42, 0.92, 32.79], [2.03, 6.56, 32.82], [2.01, 7.72, 31.25], [0.43, 8.8, 31.18], [0.48, 0.95, 29.49], [1.9, 6.45, 29.87]], "relaxed_positions_A": [[0.0, 3.89, 7.27], [1.6, 8.89, 8.22], [0.0, 6.93, 8.99], [1.6, 2.45, 8.9], [1.6, 4.99, 9.8], [0.0, 1.89, 10.96], [0.0, 8.0, 11.36], [1.6, 4.89, 12.63], [0.0, 2.92, 13.42], [1.6, 7.4, 13.42], [1.6, 0.95, 14.2], [0.0, 6.85, 15.46], [0.0, 3.99, 15.82], [1.6, 0.93, 17.08], [0.0, 7.92, 17.87], [1.6, 3.44, 17.87], [1.6, 5.96, 18.65], [0.0, 2.89, 19.91], [0.0, 0.03, 20.27], [1.6, 5.93, 21.53], [0.0, 3.96, 22.32], [1.6, 8.44, 22.32], [1.6, 1.99, 23.1], [0.02, 7.95, 24.44], [3.12, 5.11, 24.63], [1.65, 1.89, 26.01], [0.16, 0.04, 27.1], [1.51, 4.46, 26.58], [1.75, 6.99, 27.69], [2.97, 3.67, 28.42], [2.04, 3.42, 46.34], [0.44, 4.21, 46.53], [0.44, 5.44, 45.14], [2.04, 2.02, 45.12], [2.04, 3.2, 43.54], [0.44, 4.31, 43.56], [0.44, 5.43, 42.04], [2.04, 2.06, 42.04], [2.04, 3.2, 40.51], [0.44, 4.3, 40.51], [0.44, 5.44, 38.99], [2.04, 2.06, 38.99], [2.04, 3.2, 37.46], [0.44, 4.3, 37.46], [0.44, 5.44, 35.93], [2.04, 2.06, 35.94], [2.04, 3.19, 34.41], [0.44, 4.3, 34.43], [0.45, 5.46, 32.93], [2.03, 2.03, 32.88], [2.06, 3.17, 31.4], [0.44, 4.27, 31.49], [0.31, 5.46, 30.08], [2.18, 2.12, 29.81], [2.04, 7.9, 46.34], [0.44, 8.69, 46.53], [0.44, 0.96, 45.14], [2.04, 6.51, 45.12], [2.04, 7.68, 43.54], [0.44, 8.79, 43.56], [0.44, 0.95, 42.04], [2.04, 6.54, 42.04], [2.04, 7.68, 40.51], [0.44, 8.79, 40.51], [0.44, 0.96, 38.99], [2.04, 6.54, 38.99], [2.04, 7.68, 37.46], [0.44, 8.79, 37.46], [0.44, 0.96, 35.93], [2.04, 6.54, 35.94], [2.04, 7.69, 34.4], [0.44, 8.79, 34.38], [0.43, 0.94, 32.82], [2.05, 6.57, 32.86], [2.02, 7.73, 31.28], [0.45, 8.82, 31.22], [0.49, 0.96, 29.52], [1.91, 6.46, 29.88]], "largest_force_eV_per_A": 0.021}, "notes_on_the_results": {"warnings": ["Alone, the slab of RuSb₂ has states deep in its gap, as a face that isn't fully reconstructed does. Its bare levels, the dipole and the work may therefore be far from a real surface's, and so may the line-up where the crystals hardly bond.", "Alone, the slab of SiC has states deep in its gap, as a face that isn't fully reconstructed does. Its bare levels, the dipole and the work may therefore be far from a real surface's, and so may the line-up where the crystals hardly bond.", "The joined cell has next to no gap in r²SCAN, so the offsets depend on how the states there are filled."]}, "run_times": ["structure search with the learned potential PET-MAD and D3 (78 atoms): 216 s on 16 vCPUs (AMD EPYC).", "r²SCAN+rVV10 potentials and edges of a bulk crystal in our DFT code, 2 runs (2 to 6 atoms): 5 to 6 s each on 16 vCPUs (AMD EPYC, Intel Xeon).", "HSE06 band edges of a bulk crystal in our DFT code, 2 runs (2 to 6 atoms): 8 to 38 s each on 16 vCPUs (Intel Xeon).", "r²SCAN+rVV10 relaxation of a slab in our DFT code, 3 runs (30 to 78 atoms): 33 to 204 s each on 16 vCPUs (AMD EPYC).", "r²SCAN+rVV10 single point of a slab in our DFT code, 3 runs (30 to 78 atoms): 30 to 169 s each on 16 vCPUs (AMD EPYC)."]}